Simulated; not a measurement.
{"series": "Wet etching by H₃O⁺ (hydrolysis), with 3 further water molecules: SiF₃ bound to a metal through O", "what_changes": "the group that leaves", "about": "These values are gathered from the members' own records, and the series may have further members that aren't given here. A pair of members is compared in the methods that have both. The methods disagree on it if two put it in opposite orders, each by more than any stated margin, and it's otherwise too close to tell if one is within that margin. Signs are counted likewise. A percentage is null where the mean size is within the margin. Agreement between methods doesn't show that they're right.", "quantities": [{"quantity": "the free-energy barrier at 25 °C, in kJ/mol, as the largest rise from the separate reactants, their complex or an intermediate", "methods_and_checks": ["Each cluster is a free molecule, whose name gives the bond that breaks after a dash, or as atoms 1 and 2 of its SMILES, and one step's rate isn't a film's etch rate. The functionals' values are def2-TZVPD single points by PySCF 2.15.1, in SMD water unless another continuum is named, on B3LYP-D4's structures, which a learned potential proposed, and with B3LYP-D4's vibrations. Any CCSD(T) is Psi4 1.11's DLPNO, with MP2's correction to the basis limit and ωB97M-V's solvation. The separate reactants are the cluster alone, and the etchant with its waters, each at 1 mol/L but for water, which is pure. Every method's barrier is along the path whose top is the lowest found by ωB97M-V, though it may start from a minimum beside that path, and every method's highest free energy is on that same path, which needn't be the lowest by the other methods. These calculations missed their check against measurements. ωB97M-V's barriers are 13 kJ/mol (17%) off on average for molecules in water, and order 49 of 53 clearly different pairs rightly, but its differences are about as far off as the measured ones are large. Against films' etch rates it's 27 kJ/mol (30%) off for Si, Ge and their compounds, and 44 (54%) too low for metals' oxides. It orders only 24 of 35 clear pairs of films rightly, and wrongly makes nitride faster than silica in dilute HF, and Ge slower than Si in H₂O₂.", "A metal starts with at most four neighbours here, fewer than it has in many solids, and so may react far more easily than its film. Its levels include its uptake of water, which is taken to be fast, so they aren't like for like with a nonmetal's. It can take up only the case's own few waters, which it shares with any second metal, so it may still have too few.", "Water's own path also runs in such a bath, so a barrier above water's doesn't mean that this etchant slows the step."], "members": [{"member": "SiF₃–OAl(OH)₂(H₂O)", "note": "Associative.", "ωB97M-V": 41.8, "PBE0-D3(BJ)": 42.3, "r²SCAN-D4": 36.5, "LC-ωPBE-D3(BJ)": 43.6, "ωB97M-V in C-PCM": 46.5}, {"member": "SiF₃–OAl(OH)₃⁻", "note": "Associative.", "ωB97M-V": 43.3, "PBE0-D3(BJ)": 46.7, "r²SCAN-D4": 42.6, "LC-ωPBE-D3(BJ)": 46.2}, {"member": "SiF₃–OGa(OH)₂(H₂O)", "note": "Associative.", "ωB97M-V": 34.5, "PBE0-D3(BJ)": 42.8, "r²SCAN-D4": 31.7, "LC-ωPBE-D3(BJ)": 40.6, "ωB97M-V in C-PCM": 36.1}, {"member": "SiF₃–OTi(OH)₃", "note": "Associative.", "ωB97M-V": 36.8, "PBE0-D3(BJ)": 50.4, "r²SCAN-D4": 41.0, "LC-ωPBE-D3(BJ)": 37.4, "ωB97M-V in C-PCM": 43.7}, {"member": "SiF₃–OZr(OH)₃", "note": "Associative.", "ωB97M-V": 57.0, "PBE0-D3(BJ)": 57.1, "r²SCAN-D4": 49.2, "LC-ωPBE-D3(BJ)": 51.7, "ωB97M-V in C-PCM": 67.7}, {"member": "SiF₃–OHf(OH)₃", "note": "Associative.", "ωB97M-V": 45.5, "PBE0-D3(BJ)": 47.4, "r²SCAN-D4": 38.6, "LC-ωPBE-D3(BJ)": 41.0, "ωB97M-V in C-PCM": 59.7}, {"member": "SiF₃–OSn(OH)₃", "note": "Associative. Its record lists a doubt.", "ωB97M-V": 41.5, "PBE0-D3(BJ)": 40.3, "r²SCAN-D4": 33.3, "LC-ωPBE-D3(BJ)": 35.9, "ωB97M-V in C-PCM": 44.6}]}, {"quantity": "the path's highest free energy above the separate reactants at 25 °C, in kJ/mol", "methods_and_checks": ["Each cluster is a free molecule, whose name gives the bond that breaks after a dash, or as atoms 1 and 2 of its SMILES, and one step's rate isn't a film's etch rate. The functionals' values are def2-TZVPD single points by PySCF 2.15.1, in SMD water unless another continuum is named, on B3LYP-D4's structures, which a learned potential proposed, and with B3LYP-D4's vibrations. Any CCSD(T) is Psi4 1.11's DLPNO, with MP2's correction to the basis limit and ωB97M-V's solvation. The separate reactants are the cluster alone, and the etchant with its waters, each at 1 mol/L but for water, which is pure. Every method's barrier is along the path whose top is the lowest found by ωB97M-V, though it may start from a minimum beside that path, and every method's highest free energy is on that same path, which needn't be the lowest by the other methods. These calculations missed their check against measurements. ωB97M-V's barriers are 13 kJ/mol (17%) off on average for molecules in water, and order 49 of 53 clearly different pairs rightly, but its differences are about as far off as the measured ones are large. Against films' etch rates it's 27 kJ/mol (30%) off for Si, Ge and their compounds, and 44 (54%) too low for metals' oxides. It orders only 24 of 35 clear pairs of films rightly, and wrongly makes nitride faster than silica in dilute HF, and Ge slower than Si in H₂O₂.", "A metal starts with at most four neighbours here, fewer than it has in many solids, and so may react far more easily than its film. Its levels include its uptake of water, which is taken to be fast, so they aren't like for like with a nonmetal's. It can take up only the case's own few waters, which it shares with any second metal, so it may still have too few.", "Water's own path also runs in such a bath, so a barrier above water's doesn't mean that this etchant slows the step."], "members": [{"member": "SiF₃–OAl(OH)₂(H₂O)", "ωB97M-V": 14.0, "PBE0-D3(BJ)": 25.0, "r²SCAN-D4": 9.6, "LC-ωPBE-D3(BJ)": 21.2, "ωB97M-V in C-PCM": 10.7}, {"member": "SiF₃–OAl(OH)₃⁻", "ωB97M-V": 28.6, "PBE0-D3(BJ)": 23.7, "r²SCAN-D4": 19.3, "LC-ωPBE-D3(BJ)": 32.1}, {"member": "SiF₃–OGa(OH)₂(H₂O)", "ωB97M-V": 17.2, "PBE0-D3(BJ)": 29.6, "r²SCAN-D4": 11.2, "LC-ωPBE-D3(BJ)": 30.0, "ωB97M-V in C-PCM": 15.9}, {"member": "SiF₃–OTi(OH)₃", "ωB97M-V": 30.3, "PBE0-D3(BJ)": 50.4, "r²SCAN-D4": 38.4, "LC-ωPBE-D3(BJ)": 37.4, "ωB97M-V in C-PCM": 33.5}, {"member": "SiF₃–OZr(OH)₃", "ωB97M-V": 1.7, "PBE0-D3(BJ)": 18.5, "r²SCAN-D4": 1.2, "LC-ωPBE-D3(BJ)": 4.4, "ωB97M-V in C-PCM": -2.9}, {"member": "SiF₃–OHf(OH)₃", "ωB97M-V": -10.8, "PBE0-D3(BJ)": 9.3, "r²SCAN-D4": -8.9, "LC-ωPBE-D3(BJ)": -7.2, "ωB97M-V in C-PCM": -12.4}, {"member": "SiF₃–OSn(OH)₃", "ωB97M-V": 6.1, "PBE0-D3(BJ)": 17.7, "r²SCAN-D4": -4.1, "LC-ωPBE-D3(BJ)": 8.8, "ωB97M-V in C-PCM": 14.3}]}]}